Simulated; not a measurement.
{"property": "nucleation of a metal on a surface: a small cluster, flat against heaped", "metal": "Mo", "atoms": 4, "substrate": "α-cristobalite SiO₂(101) with 4.9 Si–H per nm²", "series": ["Mo clusters on α-cristobalite SiO₂(101) with 4.9 Si–H per nm², by the number of atoms", "Clusters of 4 atoms on α-cristobalite SiO₂(101) with 4.9 Si–H per nm², by the metal", "Clusters of 4 Mo atoms, by the substrate"], "slab": "The slab was cut from the bulk crystal, with two sheets of tetrahedra. Its lowest layers are held at the bulk's places, and their cut bonds are capped with H. Its top was annealed with the learned potential PET-MAD-S 1.6, and r²SCAN+rVV10 then chose among several forms. Its cell has 104 atoms.", "method": "Plane-wave PAW DFT, with a dipole correction, a 2×2 k-mesh and 0.03 eV of Gaussian smearing, from which the energies are extrapolated to none. r²SCAN+rVV10 (cutoff 570 eV) chose the structures. PBEsol (510 eV) and rev-vdW-DF2 (510 eV) relaxed those again wherever they give a value, with no wider search. All are on r²SCAN+rVV10's lattice. HSE06+D3(BJ) (510 eV) gives single points on r²SCAN+rVV10's structures. In the DFT code each final energy had a search for lower electronic states with collinear spins, which doesn't try every magnetic order. There is no spin–orbit, zero-point or thermal term, and no vibrations were calculated. The free atom is in each method's lowest state, which needn't be the real atom's.", "search": "The learned potentials PET-MAD-S v1.6.0 and PET-OMat-S v1.0.0 (with D3) and a third one relaxed 450 random, grown and altered starts, and any that split or came within 4.3 Å of its periodic image was dropped. r²SCAN+rVV10 at 450 eV on a 1×1 k-mesh shifted off Γ began to relax 21 of their low structures, and went on with 10, of which 3 had the full settings. A potential also chose some of the relaxations' steps, but every structure here ends on DFT's own forces (at most 0.06 eV/Å, or 0.08 in the other relaxed methods).", "definitions": "A cluster is heaped if an atom sits on top of others, or stands over 1.2 Å above one and clearly further from the slab, so an upright one counts. Any other is called flat, and can be tilted, puckered or even three-dimensional. Either may be a saddle. One under which a bond of the slab has parted counts apart, as reacted. Reactions, alloying and defects weren't searched for. But for their difference, the energies are of the lower of flat and heaped, and a positive binding is a gain.", "known_errors": "This method missed our own marks against measurements. In r²SCAN+rVV10, dimers' binding on metals had a median error of 47% (0.09 eV; always guessing the measured median gives 34%), too strong in 6 of 14, with the right sign in 10 of 11 changes over 0.1 eV. Lone atoms' binding, nearly all on metals, had a median error of 26% (0.53 eV; always guessing the measured median gives 15%), too strong in 21 of 26, with the right sign in 48 of 62 changes over 0.1 eV. Whether the flat cluster of six is the lower gave the observed wetting in 50 of 59 pairs, and wrongly said 'wets' in 9 and 'does not wet' in 0, while guessing that metals alone are wetted gets 50. No nitride, silica or passivated face was among these. A search of twice the effort from another seed, on 25 random pairs of this sort, ended over 0.1 eV lower for 8 of 129 structures and as much higher for 1 (by at most 1.2 eV, or 11% of that one's binding against free atoms). It found 6 forms that the first hadn't, and missed 3. With a denser mesh (and a metal one layer thicker) or a wider sheet, the binding per atom of 12 clusters of four against free atoms moved by at most 0.09 eV (2%). Heaped less flat moved by at most 0.11 eV (10% of its mean size), but for one case whose new search missed the lowest heap, by 2.0 eV.", "doubts": ["Some of these results are doubtful; see the notes after them."], "note": "Its flat form's atoms differ in height by 1.0 Å, so that form isn't a level layer.", "energies_eV": {"heaped less flat, for the whole cluster (positive if flat is lower)": {"r²SCAN+rVV10": -1.1, "rev-vdW-DF2": -1.31, "HSE06+D3(BJ)": -1.02}, "binding per atom, against lone adatoms": {"r²SCAN+rVV10": 2.12, "PBEsol": 3.39, "rev-vdW-DF2": 3.03, "HSE06+D3(BJ)": 1.86}, "binding of the last atom, against a lone adatom": {"r²SCAN+rVV10": 4.16}, "energy per atom over the bulk metal": {"r²SCAN+rVV10": 3.63, "PBEsol": 3.61, "rev-vdW-DF2": 3.51}, "binding per atom, against free atoms": {"r²SCAN+rVV10": 2.36, "PBEsol": 3.51, "rev-vdW-DF2": 3.25, "HSE06+D3(BJ)": 2.24}, "binding against two clusters, of 2 and 2 atoms": {"r²SCAN+rVV10": 3.39, "PBEsol": 4.1, "rev-vdW-DF2": 3.42, "HSE06+D3(BJ)": 2.91}}, "agreement_on_the_sign": {"heaped less flat, for the whole cluster (positive if flat is lower)": "all 3 methods agree", "binding per atom, against lone adatoms": "all 4 methods agree"}, "changes_of_form": ["In PBEsol the flat cluster reacted with the surface.", "Of the flat structures that r²SCAN+rVV10 followed, 3 reacted with the surface and 2 became heaped. So the one that is given may be barely stable, or a saddle.", "Of the heaped structures that r²SCAN+rVV10 followed, 5 reacted with the surface and 1 became flat. So the one that is given may be barely stable, or a saddle."], "reacted_over_the_lowest_intact_in_r²SCAN+rVV10_eV": -2.23, "structures_in_r²SCAN+rVV10": {"surface_cell_ang": [[12.86, 0.0], [-2.05, 12.69]], "flat": {"shape": "three-dimensional", "raised_atoms": 0, "distances_between_neighbours_ang": [2.1, 2.1, 2.57, 2.6, 3.13, 3.23], "each_atom's_nearest_in_the_slab_ang": ["H 2.28", "O 2.50", "H 2.73", "H 2.67"], "heights_over_the_clean_slab's_highest_atom_but_H_ang": [2.52, 2.27, 3.21, 3.0], "largest_move_of_a_slab_atom_but_H_ang": 0.1, "bader_charge_e": 0.18, "atoms'_Hirshfeld_moments_muB": [2.2, 2.0, -2.1, -2.2], "moment_of_the_cell_muB": 0.0, "highest_filled_and_lowest_empty_level_on_the_mesh_from_the_vacuum_eV": [-3.83, -2.76], "binding_within_the_cluster_lifted_off_and_frozen_eV": 7.49, "binding_of_that_frozen_cluster_to_the_slab_eV": 0.84, "distance_to_its_periodic_image_ang": 9.9, "atoms_from_its_middle_ang": ["Mo 1.26 1.05 -0.23", "Mo -1.24 -0.97 -0.48", "Mo -0.70 1.36 0.46", "Mo 0.67 -1.44 0.25"], "nearest_slab_atoms_ang": ["H 2.04 2.84 -1.41", "O -1.86 -1.90 -2.71", "H 2.16 -0.94 -1.91", "H -1.65 2.26 -1.93", "O -0.75 0.38 -3.43", "Si -0.87 -1.18 -3.81", "H -3.32 -3.43 -1.41"]}, "heaped": {"shape": "three-dimensional", "raised_atoms": 1, "distances_between_neighbours_ang": [2.09, 2.16, 2.57, 2.68, 2.69, 2.75], "each_atom's_nearest_in_the_slab_ang": ["H 3.84", "H 1.84, Si 2.44", "O 2.32, Si 2.64", "H 2.25, O 2.76, O 2.85, Si 2.97"], "heights_over_the_clean_slab's_highest_atom_but_H_ang": [3.86, 2.53, 2.23, 1.91], "largest_move_of_a_slab_atom_but_H_ang": 0.35, "bader_charge_e": 0.63, "atoms'_Hirshfeld_moments_muB": [-0.9, -0.9, 0.9, 0.9], "moment_of_the_cell_muB": 0.0, "highest_filled_and_lowest_empty_level_on_the_mesh_from_the_vacuum_eV": [-3.68, -2.54], "binding_within_the_cluster_lifted_off_and_frozen_eV": 7.4, "binding_of_that_frozen_cluster_to_the_slab_eV": 2.04, "distance_to_its_periodic_image_ang": 10.4, "atoms_from_its_middle_ang": ["Mo -0.33 0.81 1.23", "Mo -0.04 -1.58 -0.10", "Mo 1.45 -0.05 -0.40", "Mo -1.08 0.82 -0.72"], "nearest_slab_atoms_ang": ["H -0.81 -2.13 -1.68", "H -3.21 1.31 -1.26", "O 2.01 -0.49 -2.61", "Si 0.54 -1.41 -2.47", "O -1.73 2.70 -2.63", "O -0.50 -0.36 -3.26", "Si -3.08 1.80 -2.68"]}, "reacted": {"shape": "three-dimensional", "distances_between_neighbours_ang": [2.25, 2.27, 2.27, 2.35, 2.94, 3.06], "each_atom's_nearest_in_the_slab_ang": ["H 1.81, O 2.23", "H 1.74, Si 2.42", "H 2.12, Si 2.52", "H 2.35, O 2.43, Si 2.75"], "heights_over_the_clean_slab's_highest_atom_but_H_ang": [1.65, 2.41, 2.13, 1.2], "slab_bonds_parted": {"H–Si": 2}, "largest_move_of_a_slab_atom_but_H_ang": 0.2, "bader_charge_e": 1.52, "atoms'_Hirshfeld_moments_muB": [0.0, 0.0, 0.0, 0.0], "moment_of_the_cell_muB": 0.0, "highest_filled_and_lowest_empty_level_on_the_mesh_from_the_vacuum_eV": [-4.05, -2.84], "distance_to_its_periodic_image_ang": 9.9, "atoms_from_its_middle_ang": ["Mo -0.28 1.50 -0.20", "Mo 1.50 0.16 0.56", "Mo -1.51 -0.32 0.28", "Mo 0.29 -1.34 -0.65"], "nearest_slab_atoms_ang": ["H 3.20 0.36 0.28", "H -1.00 1.37 1.45", "O 0.57 1.88 -2.22", "H 1.53 -3.31 -0.95", "Si 1.97 0.98 -1.66", "O -0.97 -2.04 -2.61", "Si -1.90 -0.67 -2.18", "H -1.84 3.51 -0.58", "Si -0.59 1.81 -3.38", "O 2.17 -0.04 -2.96", "Si 1.70 -3.85 -2.36"]}}, "states_in_HSE06+D3(BJ)": {"flat": {"moment_of_the_cell_muB": 0.0, "highest_filled_and_lowest_empty_level_on_the_mesh_from_the_vacuum_eV": [-3.81, -2.53]}, "heaped": {"moment_of_the_cell_muB": 0.0, "highest_filled_and_lowest_empty_level_on_the_mesh_from_the_vacuum_eV": [-3.95, -2.26]}, "clean slab": {"band_edges_from_the_vacuum_on_a_2x2_mesh_through_Gamma_eV": [-8.93, -0.38]}, "D3's_part_of_heaped_less_flat_which_can_jump_with_coordination_eV": -0.07}, "lone_adatom": {"binding_against_the_free_atom_eV": {"r²SCAN+rVV10": 0.24, "PBEsol": 0.12, "rev-vdW-DF2": 0.22, "HSE06+D3(BJ)": 0.38}, "in_r²SCAN+rVV10": {"each_atom's_nearest_in_the_slab_ang": ["O 3.31"], "heights_over_the_clean_slab's_highest_atom_but_H_ang": [2.34], "largest_move_of_a_slab_atom_but_H_ang": 0.02, "bader_charge_e": 0.09, "atoms'_Hirshfeld_moments_muB": [5.7], "moment_of_the_cell_muB": 6.0, "highest_filled_and_lowest_empty_level_on_the_mesh_from_the_vacuum_eV": [-4.54, -1.21]}}, "free_atom's_unpaired_electrons": {"r²SCAN+rVV10": 6.0, "PBEsol": 6.0, "rev-vdW-DF2": 6.0, "HSE06+D3(BJ)": 6.0}, "bulk_metal_cohesive_energy_eV": {"r²SCAN+rVV10": 5.99, "PBEsol": 7.12, "rev-vdW-DF2": 6.76}, "clean_slab_in_r²SCAN+rVV10": {"band_edges_from_the_vacuum_on_a_2x2_mesh_through_Gamma_eV": [-8.14, -0.75]}, "other_runs": "Those of the lone adatom, the clean slab and the other references are in this pair's record of two atoms, and each smaller cluster's in its own.", "notes_on_the_results": {"doubts": ["With 1, 2, 3 and 4 Mo a reacted structure lies lower in r²SCAN+rVV10, so the intact ones that the energies use are only metastable."]}, "run_times": ["relaxations with a learned potential, and not DFT, 5 runs (108 atoms): 1 to 33 s each on one shared H100.", "search for a cluster's structures on the learned potential PET-MAD-S v1.6.0 (108 atoms): 858 s on 8 vCPUs (AMD EPYC).", "search for a cluster's structures on the learned potential PET-OMat-S v1.0.0 (108 atoms): 657 s on 8 vCPUs (AMD EPYC).", "r²SCAN+rVV10 points of a first look at a cluster, in the DFT code, 8 runs (108 atoms): 300 to 3,347 s each on 8 vCPUs (AMD EPYC, AMD EPYC 9755, Intel Xeon).", "r²SCAN+rVV10 points of a first look at a cluster (first steps chosen on PET-MAD-S v1.6.0, corrected to them), in the DFT code, 3 runs (108 atoms): 370 to 772 s each on 8 vCPUs (AMD EPYC 9755, Intel Xeon).", "r²SCAN+rVV10 points of a first look at a cluster (first steps chosen on PET-OMat-S v1.0.0, corrected to them), in the DFT code, 10 runs (108 atoms): 311 to 981 s each on 8 vCPUs (AMD EPYC, AMD EPYC 9755, Intel Xeon).", "r²SCAN+rVV10 points that relax a cluster (first steps chosen on PET-OMat-S v1.0.0, corrected to them), in the DFT code, 4 runs (108 atoms): 1,162 to 2,354 s each on 8 vCPUs (AMD EPYC 9755, Intel Xeon).", "r²SCAN+rVV10 points that relax a cluster, in the DFT code, 5 runs (108 atoms): 108 to 1,397 s each on 8 vCPUs (AMD EPYC 9755, Intel Xeon).", "r²SCAN+rVV10 points that relax a cluster (first steps chosen on PET-MAD-S v1.6.0, corrected to them), in the DFT code (108 atoms): 737 s on 8 vCPUs (Intel Xeon).", "r²SCAN+rVV10 points that relax a cluster, with the search for lower states (first steps chosen on PET-OMat-S v1.0.0, corrected to them), in the DFT code (108 atoms): 792 s on 16 vCPUs (AMD EPYC).", "r²SCAN+rVV10 points that relax a cluster, with the search for lower states (first steps chosen on PET-MAD-S v1.6.0, corrected to them), in the DFT code (108 atoms): 1,205 s on 16 vCPUs (AMD EPYC).", "r²SCAN+rVV10 points that relax a cluster, with the search for lower states, in the DFT code (108 atoms): 482 s on 16 vCPUs (AMD EPYC).", "PBEsol points that relax a cluster, with the search for lower states (first steps chosen on PET-OMat-S v1.0.0, corrected to them), in the DFT code (108 atoms): 2,483 s on 16 vCPUs (Intel Xeon).", "PBEsol points that relax a cluster, with the search for lower states, in the DFT code (108 atoms): 485 s on 16 vCPUs (Intel Xeon).", "rev-vdW-DF2 points that relax a cluster, with the search for lower states (first steps chosen on PET-OMat-S v1.0.0, corrected to them), in the DFT code (108 atoms): 671 s on 16 vCPUs (Intel Xeon).", "HSE06+D3(BJ) single point of a cluster on its slab, with the search for lower states, in the DFT code, 2 runs (108 atoms): 91 to 97 s each on one H100.", "r²SCAN+rVV10 single points of a cluster lifted off its slab, with the search for lower states, in the DFT code, 2 runs (4 atoms): 206 to 249 s each on 8 vCPUs (Intel Xeon).", "PBEsol points that relax a cluster, with the search for lower states (first steps chosen on PET-MAD-S v1.6.0, corrected to them), in the DFT code (108 atoms): 295 s on 16 vCPUs (AMD EPYC).", "rev-vdW-DF2 points that relax a cluster, with the search for lower states (first steps chosen on PET-MAD-S v1.6.0, corrected to them), in the DFT code (108 atoms): 401 s on 16 vCPUs (AMD EPYC)."]}